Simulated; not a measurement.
{"formula": "K3GdAt6", "space_group": "C2", "property": "orbital make-up of the electronic states", "method": {"name": "r²SCAN+rVV10, with Löwdin's projections of the states", "program": "our DFT code", "known_error": "In our tests on 61 crystals, our DFT code and VASP agreed within 0.05 eV on a centre and 1 point on a share nine times in ten, but another choice of orbitals often changes a share by 10 to 60% of itself, and typically moves a centre by 0.1 eV, or by 0.3 for an early metal's d and 0.7 for a metal's p."}, "notes": ["Our DFT code projects the states on free atoms' orbitals, made orthogonal by Löwdin's method, and our own script averages over energy, so counts and shares are approximate.", "A shell's centre is the mean energy of the middle 80% of its filled states, over all its element's atoms, and its marks are the means around their 10% and 90% points. Its count includes its share of the bonds, so a formally empty shell has one too.", "r²SCAN puts Gd's filled 4f states about 3 eV too high, and its empty ones too low.", "Energies are from the valence-band top, and states are counted down to −12 eV, or −17 for K 3p, Gd 5d and At 6p. A shell may have gaps between its marks, so its centre is a mean and needn't be a level. Weight in a distant band can pull a mark far out, and the centre too.", "The shares of the highest filled and the lowest empty state are means over any states that are degenerate with them. Those within 0.3 eV can differ, since a flatter band nearby can outweigh that state.", "The rest of the states lies in shells that aren't named, such as most elements' outer s, or in no orbital, as between the atoms. Most metals' empty p shells aren't projected on, so their neighbours' counts and shares take in part of that weight.", "The d shell of Gd is wide enough to take in part of the neighbours' states, so its weight in the filled states can be too high.", "These states are calculated without spin–orbit coupling, which would split At 6p and Gd 4f.", "The remaining notes are on the crystal's structure and ground state.", "Nearly all the compounds of At from which the hull is built are copies of like elements' compounds, so a missing competing phase is likelier than usual.", "Spin–orbit coupling, left out unless a result names it, is strong in At. In our r²SCAN tests it raised four astatides' formation energies by 0.2 eV per At atom, lowered KAtF₄'s by as much, and narrowed the astatides' gaps by up to 0.9 eV.", "The gap in r²SCAN+rVV10 is typically 20 to 30% too narrow, by our tests.", "With spin–orbit coupling a gap in r²SCAN+rVV10 is usually too narrow, so it needn't be nearer the real one than the gap without.", "r²SCAN+rVV10 can choose the wrong magnetic order, or give one to a crystal that really has none."], "caution": "The crystal's structure or ground state is in some doubt; see the notes after the results.", "values": {"filled_shells": {"K 3p": {"electrons_per_atom": 6.0, "centre_eV": -12.87, "lower_mark_eV": -13.2, "upper_mark_eV": -12.7}, "Gd 5d": {"electrons_per_atom": 1.8, "centre_eV": -1.74, "lower_mark_eV": -8.9, "upper_mark_eV": -1.1}, "Gd 4f": {"electrons_per_atom": 7.1, "centre_eV": -4.76, "lower_mark_eV": -4.8, "upper_mark_eV": -4.7}, "At 6p": {"electrons_per_atom": 5.5, "centre_eV": -0.99, "lower_mark_eV": -1.8, "upper_mark_eV": -0.3}}, "shares_within_0.3_eV_of_the_valence_band_top_percent": {"At 6p": 98, "the rest": 1}, "shares_within_0.3_eV_of_the_conduction_band_bottom_percent": {"Gd 4f": 98, "At 6p": 1, "the rest": 1}, "shares_of_the_highest_filled_state_percent": {"At 6p": 99, "the rest": 1}, "shares_of_the_lowest_empty_state_percent": {"Gd 4f": 99, "the rest": 1}, "other_spins_edge_below_the_valence_band_top_eV": 0.07, "other_spins_edge_above_the_conduction_band_bottom_eV": 0.84, "top_and_bottom_have_opposite_spins": true}, "structure": {"cell": {"a": 8.611, "b": 14.728, "c": 8.3, "beta": 111.3}, "sites": [["K", "2a", 0, 0, 0], ["K", "2a", 0, 0.333, 0], ["K", "2b", 0, 0.8474, 0.5], ["Gd", "2a", 0, 0.6664, 0], ["At", "4c", 0.2128, 0.6636, 0.7592], ["At", "4c", 0.2401, 0.8146, 0.2429], ["At", "4c", 0.2337, 0.5185, 0.2477]], "relaxed_in": "r²SCAN+rVV10", "starting_structure": "a guess, made by putting other elements into another crystal's structure, with its cell estimated from like compounds, by learned potentials and a fit to DFT's volumes"}, "ground_state": {"method": "r²SCAN+rVV10", "program": "our DFT code", "energy_above_hull_meV_per_atom": 39, "magnetic_order": "ferromagnetic", "kind_of_order_is_decided_in_this_method": false}, "notes_on_the_results": {"notes": ["The highest energy at which K 3p holds most of the states is −12.67 eV, and the next band begins 7.85 eV above that.", "The remaining notes are on the crystal's structure and ground state.", "The magnetic order is undecided, since the lowest states are too close to rank with confidence. The spins lie 8.3 Å or more apart and hardly couple, so they would be paramagnetic at all but the lowest temperatures."]}, "run_times": {"this_property": ["Our DFT code, r²SCAN+rVV10 single point with density of states (10 atoms, 4×4×4 k-mesh, 448-point k-mesh for the density of states, spin-polarised): 6.3 min on 16 vCPUs (Intel Xeon)."]}}